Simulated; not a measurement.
{"material": "R-3m Y₂C(0001) on Fm-3m GeTe(111)", "family": "metals on semiconductors and insulators", "design": {"substrate": "GeTe Fm-3m", "film": "Y2C", "fit": 1}, "method": "One abrupt interface between two stoichiometric slabs in vacuum, at 0 K, with the film strained to the substrate. Indices are on the axes of each space group's standard setting. Each crystal was relaxed beforehand in r²SCAN+rVV10 in VASP. The learned potential PET-MAD ranked its faces and endings, and with D3 chose the arrangement, and but for magnetic metals and some other magnets set the film's thinning and inner displacements and each slab's far face, which DFT holds as they are. r²SCAN+rVV10 in our DFT code (PAW, 480 eV, dipole correction) relaxed up to 6 Å on each side of the interface, and the same atoms of each slab alone, for up to three pairs of endings. The values are those of the pair with the highest work of separation less the cost of its two cuts, which is the potential's less what the bare slabs gain in DFT. Band edges are those of the unstrained bulk crystals in HSE06, plus any spin–orbit shift from r²SCAN in VASP, lined up by the atoms' potentials in each slab's middle, and followed to the interface along any field there.", "check_against_measurements": {"summary": "The barriers were compared with published measurements on 249 pairs, whatever face was measured and with a pair's two barriers related by its measured gap, and were 0.45 eV off for electrons and 0.53 for holes (root mean square), with the largest misses on wide gaps. Their differences between two substrates under one metal beat predicting none, though for electrons only narrowly without the gaps of over 5 eV, but those between two metals on one substrate didn't: they were 0.44 eV off against 0.38, though 70% of those measured at 0.2 eV or more had the right sign. The works were compared with those of 62 pairs, mostly from liquid drops on ceramics or glass and then raised by 28% (the median by which the solid metals' calculated surface energies exceed their liquids' measured surface tensions), and were 0.76 J/m² too high on average, most of all on nitrides, SiC and diamond, and their differences were worse than predicting none (1.04 against 0.54 J/m²). The dipole is unchecked. Where two metals' barriers were calculated to differ by 0.65 eV or more, the measured difference was typically a third of that, so a ranking of metals is the calculation's, and may not hold in real contacts. The 25 electron barriers that were calculated at 0.6 eV or less, with 1.5 eV or more for holes, were 0.5 eV too low on average. About a fifth of the library was added after this comparison: most of its magnets, ordered alloys and semimetals, every crystal of over 24 atoms, and those with Pr, Nd or a noble gas. Eleven electron barriers with those metals, seven of them Cr's, were then 0.77 eV off, or 0.43 without Cr on BN, which was 2.2 eV too low. Three more were stopped unfinished.", "properties": {"electron barrier": {"bar": "missed, with an error in a change of substrate of 0.63 eV, against a bar of 0.40 and 1.31 for predicting no change", "least_change_taken_as_resolved": "0.65 eV"}, "hole barrier": {"bar": "missed, with an error in a change of substrate of 0.80 eV, against a bar of 0.40 and 1.71 for predicting no change", "least_change_taken_as_resolved": "0.8 eV"}}, "failed": {"a barrier's change between two metals on one substrate": "an error of 0.44 eV, against a bar of 0.40 and 0.38 for predicting no change", "work of separation": "an error in a change of 1.04 J/m², against a bar of 0.45 and 0.54 for predicting no change"}}, "known_limit": "Against measurements of liquid metals on crystals with a gap, this method's works of separation did worse than predicting no change. They are those of ideal, clean faces, and can be many times the measured ones, above all on diamond, SiC and nitrides. Our DFT code often warns that a k-mesh, which is shifted off Γ, lacks the crystal's symmetry. For 107 bulk crystals with that warning, the HSE06 gaps were within 0.1 eV of VASP's. Its effect on the slabs is untested.", "warnings": ["Spin–orbit coupling may close or invert GeTe's gap, which these edges don't allow for, so they may be out by a few tenths of an eV.", "Nothing tests how far the two crystals would react in time, or whether this interface could be grown. Other faces, endings or oxygen contents can give very different values."], "caution": "Some of these results are doubtful; see the notes after them.", "substrate": {"formula": "GeTe", "space_group": "Fm-3m", "lattice_lengths_A": [5.945, 5.945, 5.945], "face": "(111)", "cells_in_the_ending": 2, "outer_planes_before_relaxing": "Ge, Te₂ at 1.7 Å", "on_the_relaxed_bare_face": "each element's outermost atom lies at a depth of 0.0 Å for Ge and 1.3 Å for Te", "hse06_gap_eV": 0.28, "r2scan_rvv10_gap_without_spin_orbit_coupling_eV": 0.12, "spin_orbit_coupling_included": true, "bare_ionisation_energy_eV": 4.44, "bare_electron_affinity_eV": 4.16}, "film": {"formula": "Y2C", "space_group": "R-3m", "lattice_lengths_A": [3.61, 3.61, 18.305], "face": "(0001)", "cells_in_the_ending": 1, "outer_planes_before_relaxing": "Y, C at 1.3 Å, Y at 2.7 Å", "on_the_relaxed_bare_face": "each element's outermost atom lies at a depth of 0.0 Å for Y and 1.2 Å for C", "note": "The lattice lengths are the unstrained crystal's, and the bare levels the strained film's.", "bare_work_function_eV": 3.97}, "fit": "8 cells of Y₂C(0001) on 6 of GeTe(111), with [1-210] along [1-21], in 91.8 Å² and 132 atoms; the film is strained by +0.8% and +0.8% in the plane and −0.3% along its normal", "values": {"electron_barrier_eV": 0.25, "hole_barrier_eV": 0.04, "work_of_separation_J_per_m2": 2.33, "shortest_distance_across_A": 2.98, "interface_dipole_eV": -0.43}, "standard_errors": {"electron_barrier_eV": 0.2, "hole_barrier_eV": 0.2, "interface_dipole_eV": 0.2}, "definitions": {"electron_barrier_eV": "The substrate's conduction edge less the Fermi level.", "hole_barrier_eV": "The Fermi level less the substrate's valence edge.", "work_of_separation_J_per_m2": "The energy to part the interface into two relaxed slabs, with the film still strained.", "shortest_distance_across_A": "The shortest distance between an atom of the substrate and one of the film.", "interface_dipole_eV": "How far joining raises the film's levels against the substrate's, from where a common vacuum level puts them.", "standard_errors": "Rough allowances for tied endings, a field in a slab, charge in r²SCAN's bands or a semimetal's gap on the k-mesh. They aren't statistical, and leave out the method's own error."}, "search": ["the learned potential PET-MAD, with D3's dispersion, relaxed 32 placings, and has a work of separation of 2.31 J/m² for this one", "GeTe(111) is made neutral by a partly filled outer plane, and ends, before relaxing and in 2 cells of its face, in Ge, Te₂ at 1.7 Å", "Y₂C ends, before relaxing and in one cell of its face, in Y, C at 1.3 Å, Y at 2.7 Å"], "other_endings": [], "bonding": "shortest distance across 2.98 Å (Y–Ge, the film's atom first); contacts within 1.17 times their covalent radii and 0.7 Å of both atoms' shortest: Y–Ge 9.8 per nm² at 2.98–3.63 Å, Y–Te 16.3 per nm² at 2.98–3.45 Å", "structure": {"cell_A": [[0.0, 7.281, 0.0], [-12.611, 0.0, 0.0], [0.0, 0.0, 48.0]], "symbols": "Ge Te Te Ge Ge Te Te Ge Ge Te Te Ge Ge Te Te Ge Ge Te Te Ge Ge Te Te Ge Ge Te Te Ge Ge Te Te Ge Ge Te Te Ge Ge Te Te Ge Ge Te Te Ge Ge Te Te Ge Ge Te Te Ge Ge Te Te Ge Ge Te Te Ge Ge Te Te Ge Ge Te Te Ge Ge Te Te Ge Ge Te Te Ge Ge Te Te Ge Ge Te Te Ge Y C Y Y C Y Y C Y Y C Y Y C Y Y C Y Y C Y Y C Y Y C Y Y C Y Y C Y Y C Y Y C Y Y C Y Y C Y Y C Y", "substrate_atoms": 84, "positions_from_the_learned_potential_A": [[-6.29, 6.06, 7.1], [-8.39, 4.82, 8.47], [-6.3, 1.15, 8.49], [-8.4, 0.04, 10.02], [-6.3, 3.71, 10.54], [-6.3, 6.01, 12.09], [-8.4, 2.41, 12.0], [-6.31, 1.21, 13.77], [-4.2, 4.85, 13.77], [-8.41, 7.28, 15.49], [-6.31, 3.64, 15.49], [-8.41, 2.43, 17.2], [-6.31, 6.07, 17.2], [-6.31, 1.21, 18.92], [-4.2, 4.85, 18.92], [-6.31, 3.64, 20.64], [-8.41, 7.28, 20.64], [-8.41, 2.43, 22.35], [-6.31, 6.07, 22.35], [-8.41, 4.85, 24.07], [-6.31, 1.21, 24.07], [-6.37, 3.71, 25.86], [-8.37, 7.27, 25.75], [-6.36, 5.91, 27.55], [-8.45, 2.49, 27.41], [-8.49, 7.09, 29.8], [-5.75, 1.83, 29.77], [-6.58, 4.43, 29.76], [-2.09, 6.06, 7.1], [-4.19, 4.82, 8.47], [-2.1, 1.15, 8.49], [-4.2, 0.04, 10.02], [-2.1, 3.71, 10.54], [-2.1, 6.01, 12.09], [-4.2, 2.41, 12.0], [-2.1, 1.21, 13.77], [-0.0, 4.85, 13.77], [-4.2, 7.28, 15.49], [-2.1, 3.64, 15.49], [-4.2, 2.43, 17.2], [-2.1, 6.07, 17.2], [-2.1, 1.21, 18.92], [-0.0, 4.85, 18.92], [-2.1, 3.64, 20.64], [-4.2, 7.28, 20.64], [-4.2, 2.43, 22.35], [-2.1, 6.07, 22.35], [-4.2, 4.85, 24.07], [-2.1, 1.21, 24.07], [-2.15, 3.67, 25.69], [-4.15, 0.07, 25.92], [-2.01, 6.17, 27.29], [-4.06, 2.45, 27.53], [-3.56, 5.15, 29.65], [-2.18, 1.13, 29.1], [-1.03, 3.81, 29.74], [-10.49, 6.06, 7.1], [-12.6, 4.82, 8.47], [-10.5, 1.15, 8.49], [-12.6, 0.04, 10.02], [-10.5, 3.71, 10.54], [-10.51, 6.01, 12.09], [-12.61, 2.41, 12.0], [-10.51, 1.21, 13.77], [-8.41, 4.85, 13.77], [0.0, 7.28, 15.49], [-10.51, 3.64, 15.49], [0.0, 2.43, 17.2], [-10.51, 6.07, 17.2], [-10.51, 1.21, 18.92], [-8.41, 4.85, 18.92], [-10.51, 3.64, 20.64], [0.0, 7.28, 20.64], [0.0, 2.43, 22.35], [-10.51, 6.07, 22.35], [0.0, 4.85, 24.07], [-10.51, 1.21, 24.07], [-10.44, 3.58, 25.79], [-12.61, 7.24, 25.68], [-10.13, 5.7, 28.04], [-0.34, 2.59, 27.63], [-12.2, 6.04, 29.85], [-11.11, 2.04, 29.76], [-9.14, 4.06, 29.73], [-7.83, 1.93, 40.9], [-8.89, 3.75, 39.62], [-9.93, 1.93, 38.24], [-8.86, 3.72, 34.87], [-9.89, 1.96, 33.54], [-7.85, 1.95, 32.09], [-4.68, 0.11, 40.9], [-5.73, 1.93, 39.62], [-6.78, 0.11, 38.24], [-5.68, 1.86, 34.76], [-6.73, 0.09, 33.46], [-4.65, 0.03, 32.04], [-7.83, 5.57, 40.9], [-8.89, 0.11, 39.62], [-9.93, 5.57, 38.24], [-8.82, 0.13, 34.84], [-9.92, 5.58, 33.61], [-7.85, 5.49, 32.24], [-4.68, 3.75, 40.9], [-5.73, 5.57, 39.62], [-6.78, 3.75, 38.24], [-5.69, 5.54, 34.81], [-6.76, 3.68, 33.56], [-4.71, 3.69, 32.11], [-1.53, 1.93, 40.9], [-2.58, 3.75, 39.62], [-3.63, 1.93, 38.24], [-2.58, 3.69, 34.78], [-3.56, 1.86, 33.36], [-1.41, 1.92, 32.1], [-10.98, 0.11, 40.9], [-12.04, 1.93, 39.62], [-0.47, 0.11, 38.24], [-12.01, 1.93, 34.83], [-0.44, 0.12, 33.49], [-10.89, 0.11, 32.2], [-1.53, 5.57, 40.9], [-2.58, 0.11, 39.62], [-3.63, 5.57, 38.24], [-2.56, 0.09, 34.76], [-3.63, 5.54, 33.5], [-1.53, 5.52, 32.16], [-10.98, 3.75, 40.9], [-12.04, 5.57, 39.62], [-0.47, 3.75, 38.24], [-12.04, 5.58, 34.85], [-0.47, 3.75, 33.54], [-11.0, 3.84, 32.18]], "relaxed_positions_A": [[-6.29, 6.06, 7.1], [-8.39, 4.82, 8.47], [-6.3, 1.15, 8.49], [-8.4, 0.04, 10.02], [-6.3, 3.71, 10.54], [-6.3, 6.01, 12.09], [-8.4, 2.41, 12.0], [-6.31, 1.21, 13.77], [-4.2, 4.85, 13.77], [-8.41, 7.28, 15.49], [-6.31, 3.64, 15.49], [-8.41, 2.43, 17.2], [-6.31, 6.07, 17.2], [-6.31, 1.21, 18.92], [-4.2, 4.85, 18.92], [-6.31, 3.64, 20.64], [-8.41, 7.28, 20.64], [-8.41, 2.43, 22.35], [-6.31, 6.07, 22.35], [-8.41, 4.85, 24.07], [-6.31, 1.21, 24.07], [-6.36, 3.7, 25.84], [-8.36, 7.28, 25.78], [-6.32, 5.87, 27.57], [-8.43, 2.52, 27.45], [-8.47, 7.13, 29.78], [-5.69, 1.86, 29.75], [-6.61, 4.44, 29.74], [-2.09, 6.06, 7.1], [-4.19, 4.82, 8.47], [-2.1, 1.15, 8.49], [-4.2, 0.04, 10.02], [-2.1, 3.71, 10.54], [-2.1, 6.01, 12.09], [-4.2, 2.41, 12.0], [-2.1, 1.21, 13.77], [0.0, 4.85, 13.77], [-4.2, 7.28, 15.49], [-2.1, 3.64, 15.49], [-4.2, 2.43, 17.2], [-2.1, 6.07, 17.2], [-2.1, 1.21, 18.92], [0.0, 4.85, 18.92], [-2.1, 3.64, 20.64], [-4.2, 7.28, 20.64], [-4.2, 2.43, 22.35], [-2.1, 6.07, 22.35], [-4.2, 4.85, 24.07], [-2.1, 1.21, 24.07], [-2.15, 3.66, 25.66], [-4.16, 0.04, 25.89], [-2.0, 6.17, 27.29], [-4.03, 2.42, 27.48], [-3.56, 5.19, 29.69], [-2.14, 1.12, 29.02], [-0.98, 3.77, 29.74], [-10.49, 6.06, 7.1], [-12.6, 4.82, 8.47], [-10.5, 1.15, 8.49], [-12.6, 0.04, 10.02], [-10.5, 3.71, 10.54], [-10.51, 6.01, 12.09], [-12.61, 2.41, 12.0], [-10.51, 1.21, 13.77], [-8.41, 4.85, 13.77], [0.0, 7.28, 15.49], [-10.51, 3.64, 15.49], [0.0, 2.43, 17.2], [-10.51, 6.07, 17.2], [-10.51, 1.21, 18.92], [-8.41, 4.85, 18.92], [-10.51, 3.64, 20.64], [0.0, 7.28, 20.64], [0.0, 2.43, 22.35], [-10.51, 6.07, 22.35], [0.0, 4.85, 24.07], [-10.51, 1.21, 24.07], [-10.42, 3.62, 25.81], [-12.59, 7.26, 25.7], [-10.15, 5.71, 27.93], [-0.3, 2.62, 27.56], [-12.19, 6.02, 29.84], [-11.08, 2.03, 29.74], [-9.2, 4.14, 29.75], [-7.83, 1.92, 40.84], [-8.89, 3.73, 39.56], [-9.94, 1.91, 38.17], [-8.89, 3.73, 34.84], [-9.92, 1.95, 33.51], [-7.87, 1.96, 32.07], [-4.68, 0.09, 40.84], [-5.74, 1.91, 39.56], [-6.78, 0.09, 38.17], [-5.73, 1.88, 34.76], [-6.75, 0.09, 33.44], [-4.69, 0.04, 32.05], [-7.83, 5.56, 40.84], [-8.89, 0.09, 39.56], [-9.94, 5.55, 38.17], [-8.85, 0.12, 34.82], [-9.94, 5.58, 33.57], [-7.87, 5.51, 32.21], [-4.68, 3.74, 40.84], [-5.74, 5.55, 39.56], [-6.78, 3.73, 38.17], [-5.73, 5.55, 34.8], [-6.77, 3.69, 33.53], [-4.73, 3.7, 32.11], [-1.53, 1.92, 40.84], [-2.58, 3.73, 39.56], [-3.63, 1.91, 38.17], [-2.6, 3.71, 34.79], [-3.59, 1.87, 33.35], [-1.47, 1.91, 32.11], [-10.99, 0.09, 40.84], [-12.04, 1.91, 39.56], [-0.48, 0.09, 38.17], [-12.03, 1.93, 34.82], [-0.46, 0.13, 33.46], [-10.92, 0.12, 32.18], [-1.53, 5.56, 40.84], [-2.58, 0.09, 39.56], [-3.63, 5.55, 38.17], [-2.59, 0.09, 34.77], [-3.64, 5.54, 33.51], [-1.54, 5.52, 32.16], [-10.99, 3.74, 40.84], [-12.04, 5.55, 39.56], [-0.48, 3.73, 38.17], [-12.05, 5.58, 34.84], [-0.5, 3.75, 33.53], [-11.03, 3.81, 32.16]], "largest_force_eV_per_A": 0.025}, "notes_on_the_results": {"warnings": ["GeTe's bare levels, and so the dipole, are those of its partly filled plane, and may be far from a real surface's. So may the line-up, where the crystals hardly bond.", "The Fermi level has reached r²SCAN's own valence band, whose carriers hold it back, so the barriers are less sure. The edges are read just behind the relaxed atoms.", "The joined cell has rearranged, moving an atom of Te in GeTe by 2.3 Å, and another search could end elsewhere."]}, "run_times": ["structure search with the learned potential PET-MAD and D3 (132 atoms): 195 s on 16 vCPUs (AMD EPYC).", "r²SCAN+rVV10 potentials and edges of a bulk crystal in our DFT code (2 atoms): 3 s on 16 vCPUs (AMD EPYC).", "HSE06 band edges of a bulk crystal in our DFT code (2 atoms): 5 s on 16 vCPUs (AMD EPYC).", "r²SCAN+rVV10 relaxation of a slab in our DFT code, 2 runs (84 to 132 atoms): 125 to 542 s each on 16 vCPUs (AMD EPYC, Intel Xeon).", "r²SCAN+rVV10 single point of a slab in our DFT code (132 atoms): 518 s on 60 vCPUs (Intel Xeon).", "r²SCAN+rVV10 single point of a slab in our DFT code (84 atoms): 297 s on 16 vCPUs (Intel Xeon).", "r²SCAN+rVV10 relaxation of a slab in our DFT code (48 atoms): 232 s on 16 vCPUs (Intel Xeon).", "r²SCAN+rVV10 single point of a slab in our DFT code (48 atoms): 222 s on 16 vCPUs (Intel Xeon)."]}